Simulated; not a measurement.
{"formula": "ZrV4Mn5", "space_group": "P4/mmm", "property": "plasma frequency and Fermi velocity", "method": {"name": "r²SCAN", "program": "The DFT code and BoltzTraP2 26.3.1", "known_error": "In our tests on 28 metals, its plasma frequencies missed the measured ones by 13% in the median and were mostly too high, most of all in the magnets Fe and FeSn, at 1.7 and 2.6 times the measured."}, "notes": ["BoltzTraP2 interpolated the bands from 2240 irreducible k-points. The sums over the Fermi surface are at 300 K, without spin–orbit coupling. The plasma frequency is Drude's, unscreened. All electrons are taken to have one mean free path λ, which isn't calculated. Correlations that make electrons heavier are left out.", "These are the figures of the magnetic order that is given, and can change much with that order.", "The remaining notes are on the crystal's structure and ground state.", "r²SCAN can give a metal moments that are too large, or that the real one lacks, and can choose the wrong order.", "r²SCAN's large moments on V or Mn made several metals' volumes over 5% too large in our tests."], "structure": {"cell": {"a": 3.022, "c": 15.847}, "sites": [["Zr", "1a", 0, 0, 0], ["V", "2g", 0, 0, 0.2165], ["V", "2g", 0, 0, 0.406], ["Mn", "1d", 0.5, 0.5, 0.5], ["Mn", "2h", 0.5, 0.5, 0.1293], ["Mn", "2h", 0.5, 0.5, 0.313]], "relaxed_in": "r²SCAN", "starting_structure": "a guess, made by putting other elements into a known structure and scaling its cell"}, "values": {"plasma_frequency_eV": 3.89, "rms_fermi_velocity_1e5_m_per_s": 3.47, "resistivity_times_mean_free_path_1e-16_ohm_m2": 14.0, "lowest_plasma_frequency_eV": 1.44, "highest_plasma_frequency_eV": 4.66, "resistivity_times_mean_free_path_along_best_axis_1e-16_ohm_m2": 9.94, "resistivity_times_mean_free_path_along_worst_axis_1e-16_ohm_m2": 73.4, "spin_polarisation_of_current_percent": 40}, "ground_state": {"method": "r²SCAN", "program": "dft", "energy_above_hull_meV_per_atom": 17, "magnetic_order": "ferrimagnetic"}, "notes_on_the_results": {"notes": ["The plasma frequency is 4.66 eV in the ab plane and 1.44 along c, with a root mean square of 3.89.", "The resistivity times λ is 9.94 × 10⁻¹⁶ Ω m² in the ab plane and 73.4 along c, with a harmonic mean of 14.0.", "The mean plasma frequency is 3.26 eV for the majority spin and 2.13 eV for the minority spin, which add in squares. In these sums the two spins have 0.29 and 0.40 states per eV and atom, with root-mean-square velocities of 4.48 and 2.49 × 10⁵ m/s. With one relaxation time, the current's spin polarisation is 40%, in favour of the majority spin."]}, "run_times": {"this_property": ["r²SCAN single point with band energies, 14 runs (10 atoms, 576 k-points, spin-polarised): from 16 s (bands at 63 k-points) to 38 s (bands at 320 k-points) on 16 vCPUs (AMD EPYC), summing to 6.3 min.", "BoltzTraP2, band interpolation and Boltzmann transport, 5 runs (10 atoms): from 6 s (23 bands, 144 irreducible k-points) to 42 s (23 bands, 2,240 irreducible k-points) on 4 vCPUs (AMD EPYC), summing to 80 s.", "Together these used 1.8 vCPU-hours."]}}